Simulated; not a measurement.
{"property": "nucleation of a metal on a surface: a small cluster, flat against heaped", "metal": "Ta", "atoms": 3, "substrate": "graphene", "series": ["Ta clusters on graphene, by the number of atoms", "Clusters of 3 atoms on graphene, by the metal", "Clusters of 3 Ta atoms, by the substrate"], "slab": "It's one free-standing layer. Its cell has 50 atoms.", "method": "Plane-wave PAW DFT, with a dipole correction, a 4×4 k-mesh and 0.05 eV of Gaussian smearing, from which the energies are extrapolated to none. r²SCAN+rVV10 (cutoff 450 eV) chose the structures. PBEsol (420 eV) and rev-vdW-DF2 (420 eV) relaxed those again wherever they give a value, with no wider search. Each of these has its own lattice constant. In the DFT code each final energy had a search for lower electronic states with collinear spins, which doesn't try every magnetic order. There is no spin–orbit, zero-point or thermal term, and no vibrations were calculated. The free atom is in each method's lowest state, which needn't be the real atom's.", "search": "The learned potentials PET-MAD-S v1.6.0 and PET-OMat-S v1.0.0 (with D3) and a third one relaxed 370 random, grown and altered starts, and any that split or came within 4.3 Å of its periodic image was dropped. r²SCAN+rVV10 at 450 eV on a 2×2 k-mesh shifted off Γ began to relax 18 of their low structures, and went on with 7, of which 3 had the full settings. A potential also chose some of the relaxations' steps, but every structure here ends on DFT's own forces (at most 0.06 eV/Å, or 0.08 in the other relaxed methods).", "definitions": "A cluster is heaped if an atom sits on top of others, or stands over 1.2 Å above one and clearly further from the slab, so an upright one counts. Any other is called flat, and can be tilted, puckered or even three-dimensional. Either may be a saddle. One under which a bond of the slab has parted counts apart, as reacted. Reactions, alloying and defects weren't searched for. But for their difference, the energies are of the lower of flat and heaped, and a positive binding is a gain.", "known_errors": "This method missed our own marks against measurements. In r²SCAN+rVV10, dimers' binding on metals had a median error of 47% (0.09 eV; always guessing the measured median gives 34%), too strong in 6 of 14, with the right sign in 10 of 11 changes over 0.1 eV. Lone atoms' binding, nearly all on metals, had a median error of 26% (0.53 eV; always guessing the measured median gives 15%), too strong in 21 of 26, with the right sign in 48 of 62 changes over 0.1 eV. Whether the flat cluster of six is the lower gave the observed wetting in 50 of 59 pairs, and wrongly said 'wets' in 9 and 'does not wet' in 0, while guessing that metals alone are wetted gets 50. No nitride, silica or passivated face was among these. A search of twice the effort from another seed, on 25 random pairs of this sort, ended over 0.1 eV lower for 8 of 129 structures and as much higher for 1 (by at most 1.2 eV, or 11% of that one's binding against free atoms). It found 6 forms that the first hadn't, and missed 3. With a denser mesh (and a metal one layer thicker) or a wider sheet, the binding per atom of 12 clusters of four against free atoms moved by at most 0.09 eV (2%). Heaped less flat moved by at most 0.11 eV (10% of its mean size), but for one case whose new search missed the lowest heap, by 2.0 eV.", "energies_eV": {"heaped less flat, for the whole cluster (positive if flat is lower)": {"r²SCAN+rVV10": 1.14, "PBEsol": 1.25, "rev-vdW-DF2": 1.2}, "binding per atom, against lone adatoms": {"r²SCAN+rVV10": 2.51}, "binding of the last atom, against a lone adatom": {"r²SCAN+rVV10": 4.59}, "energy per atom over the bulk metal": {"r²SCAN+rVV10": 4.04, "PBEsol": 3.86, "rev-vdW-DF2": 3.74}, "binding per atom, against free atoms": {"r²SCAN+rVV10": 4.26, "PBEsol": 5.07, "rev-vdW-DF2": 4.52}}, "agreement_on_the_sign": {"heaped less flat, for the whole cluster (positive if flat is lower)": "all 3 methods agree", "binding per atom, against lone adatoms": "all 3 methods agree"}, "structures_in_r²SCAN+rVV10": {"surface_cell_ang": [[12.27, 0.0], [6.14, 10.63]], "flat": {"shape": "planar", "raised_atoms": 0, "distances_between_neighbours_ang": [2.45, 2.45, 2.45], "each_atom's_nearest_in_the_slab_ang": ["C 2.20, C 2.50, C 2.50", "C 2.20, C 2.50, C 2.50", "C 2.20, C 2.49, C 2.50"], "heights_over_the_clean_slab's_highest_atom_but_H_ang": [2.23, 2.23, 2.23], "largest_move_of_a_slab_atom_but_H_ang": 0.18, "bader_charge_e": 1.63, "atoms'_Hirshfeld_moments_muB": [0.3, 0.3, 0.3], "moment_of_the_cell_muB": 1.0, "work_function_eV": 3.53, "binding_within_the_cluster_lifted_off_and_frozen_eV": 9.31, "binding_of_that_frozen_cluster_to_the_slab_eV": 3.48, "distance_to_its_periodic_image_ang": 9.8, "atoms_from_its_middle_ang": ["Ta 0.00 -1.42 0.00", "Ta 1.23 0.71 0.00", "Ta -1.23 0.71 0.00"], "nearest_slab_atoms_ang": ["C 0.00 -1.44 -2.20", "C -1.25 0.72 -2.20", "C 1.25 0.72 -2.20", "C -1.23 -0.71 -2.05", "C 1.24 -0.71 -2.05", "C 0.00 1.43 -2.05", "C -2.48 1.43 -2.24", "C 0.00 -2.86 -2.24", "C 2.48 1.43 -2.24", "C -2.48 -1.43 -2.17", "C 0.00 2.86 -2.17", "C 2.48 -1.43 -2.17", "C -3.70 0.71 -2.24", "C -2.46 2.84 -2.24", "C 1.23 -3.56 -2.24", "C -1.23 -3.56 -2.24", "C 2.47 2.84 -2.24", "C 3.70 0.71 -2.24"]}, "heaped": {"shape": "planar", "raised_atoms": 1, "distances_between_neighbours_ang": [2.38, 2.51, 2.51], "each_atom's_nearest_in_the_slab_ang": ["C 2.42, C 2.43, C 2.44, C 2.45, C 2.54, C 2.54", "C 2.42, C 2.43, C 2.44, C 2.45, C 2.54, C 2.54", "C 4.25"], "heights_over_the_clean_slab's_highest_atom_but_H_ang": [2.02, 2.02, 4.23], "largest_move_of_a_slab_atom_but_H_ang": 0.07, "bader_charge_e": 1.27, "atoms'_Hirshfeld_moments_muB": [0.1, 0.1, 1.0], "moment_of_the_cell_muB": 1.3, "work_function_eV": 3.44, "binding_within_the_cluster_lifted_off_and_frozen_eV": 9.29, "binding_of_that_frozen_cluster_to_the_slab_eV": 2.36, "distance_to_its_periodic_image_ang": 9.9, "atoms_from_its_middle_ang": ["Ta -0.61 1.02 -0.74", "Ta 0.58 -1.04 -0.74", "Ta 0.04 0.02 1.47"], "nearest_slab_atoms_ang": ["C 0.59 0.34 -2.73", "C -0.65 -0.37 -2.73", "C 1.84 -0.38 -2.71", "C 0.59 1.78 -2.71", "C -1.89 0.35 -2.72", "C -0.64 -1.81 -2.72", "C 1.83 -1.80 -2.81", "C -0.65 2.49 -2.81", "C 0.60 -2.52 -2.81", "C -1.88 1.77 -2.81"]}}, "lone_adatom": {"binding_against_the_free_atom_eV": {"r²SCAN+rVV10": 1.75}, "in_r²SCAN+rVV10": {"each_atom's_nearest_in_the_slab_ang": ["C 2.39, C 2.39, C 2.39, C 2.39, C 2.39, C 2.39"], "heights_over_the_clean_slab's_highest_atom_but_H_ang": [1.89], "largest_move_of_a_slab_atom_but_H_ang": 0.03, "bader_charge_e": 0.78, "atoms'_Hirshfeld_moments_muB": [3.2], "moment_of_the_cell_muB": 4.1, "work_function_eV": 3.85}}, "free_atom's_unpaired_electrons": {"r²SCAN+rVV10": 3.0, "PBEsol": 3.0, "rev-vdW-DF2": 3.0}, "bulk_metal_cohesive_energy_eV": {"r²SCAN+rVV10": 8.31, "PBEsol": 8.93, "rev-vdW-DF2": 8.26}, "clean_slab_in_r²SCAN+rVV10": {"work_function_eV": 4.27}, "other_runs": "Those of the lone adatom, the clean slab and the other references are in this pair's record of two atoms, and each smaller cluster's in its own.", "run_times": ["relaxations with a learned potential, and not DFT, 4 runs (53 atoms): 1 to 14 s each on one shared H100.", "search for a cluster's structures on the learned potential PET-MAD-S v1.6.0 (53 atoms): 282 s on 8 vCPUs (AMD EPYC).", "search for a cluster's structures on the learned potential PET-OMat-S v1.0.0 (53 atoms): 363 s on 8 vCPUs (AMD EPYC).", "r²SCAN+rVV10 points of a first look at a cluster, in the DFT code, 6 runs (53 atoms): 118 to 159 s each on 8 vCPUs (AMD EPYC, Intel Xeon).", "r²SCAN+rVV10 points of a first look at a cluster (first steps chosen on PET-OMat-S v1.0.0, corrected to them), in the DFT code, 10 runs (53 atoms): 91 to 662 s each on 8 vCPUs (AMD EPYC, Intel Xeon).", "r²SCAN+rVV10 points of a first look at a cluster (first steps chosen on PET-MAD-S v1.6.0, corrected to them), in the DFT code, 2 runs (53 atoms): 256 to 268 s each on 8 vCPUs (Intel Xeon).", "r²SCAN+rVV10 points that relax a cluster (first steps chosen on PET-MAD-S v1.6.0, corrected to them), in the DFT code, 2 runs (53 atoms): 79 to 90 s each on 8 vCPUs (AMD EPYC, Intel Xeon).", "r²SCAN+rVV10 points that relax a cluster (first steps chosen on PET-OMat-S v1.0.0, corrected to them), in the DFT code, 2 runs (53 atoms): 47 to 270 s each on 8 vCPUs (AMD EPYC).", "r²SCAN+rVV10 points that relax a cluster, in the DFT code, 3 runs (53 atoms): 83 to 164 s each on 8 vCPUs (AMD EPYC).", "r²SCAN+rVV10 points that relax a cluster, with the search for lower states (first steps chosen on PET-MAD-S v1.6.0, corrected to them), in the DFT code, 2 runs (53 atoms): 233 to 560 s each on 16 vCPUs (AMD EPYC).", "r²SCAN+rVV10 points that relax a cluster, with the search for lower states, in the DFT code (53 atoms): 414 s on 16 vCPUs (AMD EPYC).", "PBEsol points that relax a cluster, with the search for lower states (first steps chosen on PET-MAD-S v1.6.0, corrected to them), in the DFT code (53 atoms): 279 s on 16 vCPUs (Intel Xeon).", "rev-vdW-DF2 points that relax a cluster, with the search for lower states (first steps chosen on PET-MAD-S v1.6.0, corrected to them), in the DFT code (53 atoms): 103 s on 16 vCPUs (AMD EPYC).", "r²SCAN+rVV10 single points of a cluster lifted off its slab, with the search for lower states, in the DFT code, 2 runs (3 atoms): 240 to 499 s each on 8 vCPUs (AMD EPYC, Intel Xeon).", "PBEsol points that relax a cluster, with the search for lower states, in the DFT code (53 atoms): 239 s on 16 vCPUs (Intel Xeon).", "rev-vdW-DF2 points that relax a cluster, with the search for lower states, in the DFT code (53 atoms): 151 s on 16 vCPUs (Intel Xeon)."]}